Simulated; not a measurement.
{"formula": "Mg2Pd5Bi", "space_group": "Pbam", "property": "orbital make-up of the electronic states", "method": {"name": "r²SCAN, with Löwdin's projections of the states", "program": "our DFT code", "known_error": "In our tests on 61 crystals, our DFT code and VASP agreed within 0.05 eV on a centre and 1 point on a share nine times in ten, but another choice of orbitals often changes a share by 10 to 60% of itself, and typically moves a centre by 0.1 eV, or by 0.3 for an early metal's d and 0.7 for a metal's p."}, "notes": ["Our DFT code projects the states on free atoms' orbitals, made orthogonal by Löwdin's method, and our own script averages over energy, so counts and shares are approximate.", "A shell's centre is the mean energy of the middle 80% of its filled states, over all its element's atoms, and its marks are the means around their 10% and 90% points. Its count includes its share of the bonds, so a formally empty shell has one too.", "Energies are from the Fermi level, and states are counted down to −12 eV, or −17 for Bi 6s and Bi 6p. A shell may have gaps between its marks, so its centre is a mean and needn't be a level. Weight in a distant band can pull a mark far out, and the centre too.", "Densities of states are of both spins, and are converged to about 5%, except beside narrow peaks and in dips. Those at the Fermi level are averaged over about 0.1 eV, so beside a steep edge they take in its tail.", "The rest of the states lies in shells that aren't named, such as most elements' outer s, or in no orbital, as between the atoms. Most metals' empty p shells aren't projected on, so their neighbours' counts and shares take in part of that weight.", "These states are calculated without spin–orbit coupling, which would split Bi 6p."], "structure": {"cell": {"a": 5.667, "b": 11.141, "c": 4.182}, "sites": [["Mg", "4g", 0.1842, 0.1433, 0], ["Pd", "2b", 0, 0, 0.5], ["Pd", "4g", 0.2167, 0.3821, 0], ["Pd", "4h", 0.0553, 0.7486, 0.5], ["Bi", "2d", 0, 0.5, 0.5]], "relaxed_in": "r²SCAN", "starting_structure": "a guess, made by putting other elements into another crystal's structure, and relaxing or resizing it with learned potentials"}, "values": {"filled_shells": {"Pd 4d": {"electrons_per_atom": 9.5, "centre_eV": -3.08, "lower_mark_eV": -4.7, "upper_mark_eV": -1.6}, "Bi 6s": {"electrons_per_atom": 1.7, "centre_eV": -11.85, "lower_mark_eV": -12.7, "upper_mark_eV": -4.2}, "Bi 6p": {"electrons_per_atom": 3.5, "centre_eV": -4.31, "lower_mark_eV": -6.3, "upper_mark_eV": -1.0}}, "states_at_the_fermi_level_per_eV_per_atom": 0.39, "mean_states_per_eV_per_atom_in_ranges_from_the_fermi_level": {"−1.5 to 0 eV": 0.46, "−0.3 to 0 eV": 0.32, "0 to 0.3 eV": 0.39, "0 to 1.5 eV": 0.34}, "shares_at_the_fermi_level_percent": {"Pd 4d": 48, "Bi 6p": 17, "Bi 6s": 3, "the rest": 32}, "states_at_the_fermi_level_per_eV_per_atom_of_its_element": {"Pd 4d": 0.3, "Bi 6s": 0.11, "Bi 6p": 0.52}}, "ground_state": {"method": "r²SCAN", "program": "our DFT code", "energy_above_hull_meV_per_atom": 0, "magnetic_order": "none"}, "notes_on_the_results": {"notes": ["Within 1.5 eV of the Fermi level the density of states, per eV and atom and averaged over about 0.1 eV, is highest (1.15) at the lower end of that range. Within 1.5 eV of the Fermi level it is lowest (0.20) at −0.65 eV."]}, "run_times": {"this_property": ["Our DFT code, r²SCAN single point with density of states (16 atoms, 252 k-points, 1,152-point k-mesh for the density of states): 1.7 min on 16 vCPUs (Intel Xeon)."]}}